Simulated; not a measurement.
{"what": "One Ar atom of 25 eV hits a rearranged form of amorphous Al₂O₃ with F, along the normal, as an ion from a plasma would", "aimed_at": "a point 0.1 Å from the highest atom, which is F", "series": "Other records change one of the energy, the projectile, the angle, the aim and the surface.", "method": "Born–Oppenheimer dynamics on r²SCAN forces from plane-wave PAW DFT in VASP, at a cutoff of 400 eV, with the PAW files Al_GW, O_GW_new, H_GW, F_GW_new and Ar_GW, the Γ point, Gaussian smearing of 0.08 eV and no dipole correction. Our script moved the atoms by velocity Verlet, with a varying time step. The slab was relaxed in r²SCAN, to forces of 0.04 eV/Å, and starts at rest, with no thermal or zero-point motion. The Ar arrives as a neutral atom with 25 eV far from the surface, and stands for an ion that has been neutralised on its way in. The atoms at the slab's back are on weak springs, with friction and a mass of at least 16 daltons, so that they take up the shock as a deep solid would. Atoms over 6.0 Å to the side of the first contact have a weaker friction, which takes up what would have spread sideways, unless the projectile has touched them or they're off their sites. Spin-polarised states are tried as atoms come loose. They're also tried every 70 steps while a bond is broken. If a trial's state is lower, and the atom or group that gains the moment is loose, that gets the difference back as motion, having been pulled back by too high a state. Otherwise the difference is lost. Whatever comes clear of the slab is taken out of the cell, and its energy is corrected for the rest of its way by calculating it and the slab apart. The run ends 60 fs after the last atom had 1 eV or was on its way out, or at a limit of time or steps. It goes on for up to 510 fs after the hardest collision while a halogen, or a projectile heavier than He, is driven in and most of the energy is potential, since it may then rebound. If a bond has changed, an atom other than H is over 2 Å from its place, or the slab has gained or lost an atom, it's then relaxed with its back held, which is a sudden quench.", "surface": "The slab was cut from a glass that the learned potential PET-MAD-S 1.6 quenched from the melt, and that r²SCAN+rVV10 relaxed to zero stress. Its lower part is held, and carries three split water molecules. That potential placed the water, and annealed the slab, and r²SCAN+rVV10 then chose among several forms. The top's F atoms took the places of the hydroxyls from four split water molecules. This is one patch of 1.1 nm² of one glass, whose sites differ from each other and from other patches'. All that, and any count in its name, describes the surface as it was first made. A further search with nothing added, on learned potentials and then in DFT, found a rearranged form, which is the start here. Its energy against the first, in eV a cell, is -1.16 in r²SCAN+rVV10, -1.45 in RPBE and -1.20 in rev-vdW-DF2. Back bonds broken: 5 Al–O and 3 Al–F. New ones: 3 Al–F and 3 Al–O. Some F has gone into the slab, down to 3.6 Å under its top cation. A real surface needn't have this form. For this impact it was repeated sideways, to 2 times the area. The cell is Al₇₂O₁₀₆F₁₆H₁₂, over 222 Å², and 11.4 Å thick. Here only 60 atoms count as its back, and the rest are free.", "known_errors": "This is one trajectory, and no yield or mean. The first collision changes smoothly with the aim and the energy, but what leaves and what damage stays can change wholly with a shift of a few tenths of an Å, as a real surface's vibrations would bring. The surface is undamaged, where one under a plasma is soon disordered. The electrons stay in their ground state, so an ion's neutralisation energy and any heating of the electrons are left out. Along the part of its path that lies no more than 1 Å outside the slab, Lindhard and Scharff's formula puts the projectile's loss to them at 0.4 eV (2% of its energy), which is only a rough guide for so slow an atom, and ignores the slab's gap, which should lessen it. The usual cells' sizes and frictions were tested with the learned potential NEP89 and a ZBL repulsion, on 780 impacts of Ar at 25 to 75 eV on 13 surfaces, against cells of about 800 to 1,500 atoms, which for the amorphous ones were wider but no deeper. The projectile's fate was the same in 97%, and the energy that it kept differed by a mean 0.4% of the impact's. Where either cell lost an atom off its top, both lost as many in about 70%. The counts of broken bonds differed by 28% of their mean. This sort of impact hasn't been checked against measurements.", "depths": "Depths count down from the host's top, which is the highest atom of its own elements in the slab at rest, outside any loose molecule, and are negative above that. Bonds are judged by distance.", "first_atoms_near_the_line_of_flight_in_r²SCAN": [{"atom": "F", "depth_Å": -1.32, "off_the_line_by_Å": 0.07, "bonded_to": "1 Al", "its_shortest_bond_Å": 1.64, "Bader_charge_e": -0.85}, {"atom": "Al", "depth_Å": 0.03, "off_the_line_by_Å": 0.98, "bonded_to": "3 O and 1 F", "its_shortest_bond_Å": 1.64, "Bader_charge_e": 2.48}, {"atom": "O", "depth_Å": 0.72, "off_the_line_by_Å": 1.9, "bonded_to": "3 Al", "its_shortest_bond_Å": 1.74, "Bader_charge_e": -1.63}, {"atom": "O", "depth_Å": 1.09, "off_the_line_by_Å": 1.57, "bonded_to": "3 Al", "its_shortest_bond_Å": 1.83, "Bader_charge_e": -1.65}], "outcome_in_r²SCAN": "The Ar is reflected, and keeps 1.26 eV (5.0% of its energy). Nothing else leaves within 325 fs. Once relaxed, atoms of the slab that have moved by over 1 Å: 1 Al and 1 F (the deepest began level with the host's top). The furthest move is 3.22 Å. Bonds between its remaining atoms that are broken: 2 Al–F. New ones: 2 Al–F and 1 Al–O (1.76 to 1.98 Å).", "the_trajectory_in_r²SCAN": {"fs": 325, "steps": 142, "the_projectile's_greatest_depth_Å": -0.31, "its_closest_approaches_Å": {"Al": 2.7, "F": 1.54, "O": 2.49}, "what_came_clear": [{"what": "Ar", "through": "the top", "clear_after_fs": 265, "kinetic_energy_far_away_eV": 1.26, "degrees_from_the_normal": 20, "turned_by_degrees": 160, "cost_of_the_rest_of_its_way_when_taken_out_eV": 0.03}], "greatest_kinetic_energy_of_one_of_the_slab's_atoms_eV": {"Al": {"in_the_trajectory": 3.8, "from_a_head-on_collision_of_two_free_atoms": 24.06}, "O": {"in_the_trajectory": 1.51, "from_a_head-on_collision_of_two_free_atoms": 20.42}, "F": {"in_the_trajectory": 15.52, "from_a_head-on_collision_of_two_free_atoms": 21.84}}, "where_the_energy_is_at_the_end_eV": {"the_motion_of_all_that_left": 1.26, "the_motion_of_all_that_stayed": 6.5, "potential_energy": 8.68, "taken_up_by_friction": 8.9, "lost_by_the_total's_error": -0.34}, "some_steps": {"columns": ["fs", "the projectile's depth, Å", "its kinetic energy, eV", "its nearest atom, Å", "the slab's kinetic energy, eV", "the potential energy, eV"], "rows": [[1.2, -4.54, 25.01, "F 3.22", 0.0, -0.01], [7.1, -3.89, 24.85, "F 2.57", 0.0, 0.14], [13.0, -3.25, 22.83, "F 1.95", 0.08, 2.05], [20.5, -2.58, 9.58, "F 1.54", 5.36, 10.06], [39.8, -1.94, 1.17, "F 2.90", 15.23, 8.57], [67.0, -1.32, 0.99, "O 2.70", 11.31, 12.62], [100.9, -0.71, 0.51, "O 2.81", 8.82, 14.77], [142.9, -0.32, 0.34, "F 2.62", 10.28, 12.13], [181.9, -0.67, 0.87, "F 2.57", 9.98, 10.72], [237.7, -1.89, 1.29, "F 3.03", 7.98, 10.17], [264.7, -2.53, 1.29, "F 3.66", 7.22, 9.83], [306.7, null, null, null, 6.96, 8.85]]}}, "the_hardest_collision": {"about": "The step with the greatest force on the projectile, before anything had left. Its potential energy counts from the slab at rest and the projectile far away, and is a single point in each method on r²SCAN's structures.", "fs": 20.5, "depth_Å": -2.58, "nearest_atom": "F", "distance_Å": 1.54, "r²SCAN_force_eV_per_Å": 30.4, "the_projectile's_kinetic_energy_eV": 9.58, "potential_energy_eV": {"r²SCAN": 10.06, "r²SCAN+rVV10": 9.98, "PBEsol": 9.56, "RPBE": 10.33}, "the_methods'_spread": "0.77 eV, which is 3% of the impact's energy"}, "afterwards": {"about": "The slab was relaxed in r²SCAN to forces of 0.05 eV/Å, which can leave a few tenths of an eV of strain. The lasting energy is that of this slab, and of each atom or group that was taken out, relaxed and at rest, over the untouched slab's and the free projectile's. The other methods' are single points on r²SCAN's structures.", "lasting_energy_eV (negative is downhill)": {"r²SCAN": 1.61, "r²SCAN+rVV10": 1.59, "PBEsol": 1.41, "RPBE": 1.48}, "methods_on_its_sign": "they agree", "starting_places_with_no_like_atom_within_1_Å": "1 Al and 1 F", "the_furthest_moves_of_over_1_Å": ["F from -0.04 -0.06 1.32 to 2.58 -0.25 -0.53", "Al from -0.97 -0.06 -0.03 to -1.35 -0.03 -1.06"]}, "starting_structure": {"about": "36 atoms at and beneath the first contact, relaxed in r²SCAN. All places are in Cartesian Å, with x and y from the aim, and z from the host's top. The line of flight crosses x = y = 0 at z = 1.35.", "cell": [[10.29, 10.699, 0.0], [-10.437, 10.699, 0.0], [0.0, 0.0, 25.4]], "r²SCAN_gap_on_these_k-points_eV": 4.71, "atoms": ["F -0.04 -0.06 1.32", "F -4.85 0.45 1.28", "F -1.51 -3.38 0.71", "O -2.63 -0.76 0.00", "Al -0.97 -0.06 -0.03", "Al -4.09 0.25 -0.18", "F -1.02 4.07 -0.18", "Al -2.00 -2.39 -0.52", "O -1.12 1.53 -0.72", "O -3.79 1.91 -0.84", "Al -2.26 2.93 -0.97", "O -0.50 -1.49 -1.09", "O -5.02 -0.86 -1.27", "O 5.34 -0.86 -1.27", "O -3.35 -3.33 -1.28", "O 3.79 1.45 -1.32", "O 1.06 2.91 -1.50", "Al 0.06 4.42 -1.61", "Al 2.78 2.77 -1.72", "F 0.95 0.39 -1.94", "O -1.04 -4.73 -2.01", "Al 4.02 -0.05 -2.14", "Al 0.93 -1.41 -2.23", "Al -0.16 1.75 -2.27", "O 1.38 -3.13 -2.45", "O 2.78 -1.21 -2.54", "O -1.26 3.28 -2.53", "F -1.64 0.59 -2.94", "Al 0.18 -4.15 -3.15", "Al 3.09 -2.90 -3.32", "O 2.91 3.03 -3.49", "O -2.67 -2.12 -3.55", "O 0.01 -1.26 -3.78", "Al -1.69 -0.82 -3.98", "O 0.22 1.99 -4.11", "Al -1.02 3.30 -4.34"]}, "run_times": ["r²SCAN relaxation in VASP (206 atoms): 4,001 s on 32 vCPUs (AMD EPYC).", "single points of a free atom or molecule in VASP, in several spin states (r²SCAN) (1 atoms): 32 s on 16 vCPUs (AMD EPYC).", "a leg of a r²SCAN trajectory in VASP, 3 runs (207 atoms): 6,412 to 7,438 s each on 32 vCPUs (AMD EPYC, Intel Xeon).", "r²SCAN relaxation in VASP, after an impact (206 atoms): 3,309 s on 32 vCPUs (Intel Xeon).", "single points in VASP (r²SCAN, r²SCAN+rVV10, PBEsol, RPBE), 3 runs (206 to 207 atoms): 458 to 693 s each on 32 vCPUs (AMD EPYC, Intel Xeon).", "single points of a free atom or molecule in VASP, in several spin states (r²SCAN, r²SCAN+rVV10, PBEsol, RPBE) (1 atoms): 54 s on 16 vCPUs (AMD EPYC).", "r²SCAN single point in VASP, with Bader's charges by critic2 (206 atoms): 301 s on 32 vCPUs (AMD EPYC)."]}